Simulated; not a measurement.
{"property": "how strain changes a point defect's energies", "host": "polar orthorhombic HfO2", "formula": "HfO2", "defect": "C on a site of O paired with C on a site of O", "symbol": "C_O–C_O", "method": "Plane-wave PAW DFT, in a supercell of 144 sites with one k-point away from Γ, Gaussian smearing of 0.01 eV and no symmetry, at 0 K and without vibrations, dispersion or spin–orbit coupling. Each charge starts from its own lowest site, structure and spin, which a search of many sites, rebonded shapes and random moves had found in r²SCAN and HSE06, without strain and with an older build. HSE06 relaxed the atoms to 0.005 eV/Å without strain, and to 0.01 at each strain of the series. DD-r²SCAN and r²SCAN each moved the atoms again, without strain. Each method has its own lattice and elastic constants, and its cutoff's middle is 510 eV in HSE06, 570 eV in DD-r²SCAN and 570 eV in r²SCAN. DD-r²SCAN is a dielectric-dependent global hybrid on r²SCAN, whose 21.2% of exact exchange is the inverse of r²SCAN's optical permittivity. Each relaxed cell was searched for lower electronic states, with an open shell's net spin held. A strained one starts from the unstrained structure and magnetic order, so another form may come lower under strain. Dipoles come from the stress less the perfect supercell's, averaged over the defect's own symmetry. Charged formation energies have Kumagai and Oba's correction, with r²SCAN's static permittivity and its slope in the strain. Their dipoles take the band edge's own slope, in place of the program's estimated offset.", "known_error": "Against measurements, and as a share of their mean size, HSE06 missed the volumes of 12 dopants in Si, Ge, GaAs and diamond by 20% on average, the pressure shifts of 16 levels in Si, Ge, GaAs and InP by 19%, and the traceless dipoles of 6 defects in Si and diamond by 26%, with every clear sign right. Most of those levels' shifts are largely the band's own. No other host was checked, and so no oxide or nitride.", "definitions": "Strain and stress are positive in tension. The conventional cell's a lies along x and its b in the plane of x and y, and tensors are listed as xx, yy, zz, yz, xz and xy. The elastic dipole is minus the formation energy's slope in the strain, with the atoms' chemical potentials fixed. The relaxation volume is that energy's slope in the pressure, where 1 Å³ is 6.24 meV/GPa. It's the crystal's change of volume at a fixed number of sites. An atom's listed neighbours are only its nearest, and may leave out bonds that are over about a tenth longer. A charged defect's values depend on where its electrons go, and have the Fermi level tied to the valence band's top unless they name the conduction band. Where a strain splits either edge, dipoles and slopes take its mean, while the series takes the highest valence state and the lowest conduction one. Under biaxial strain the crystal is a film on the named plane with a free face, and under uniaxial stress a bar along the named direction with free sides, both by linear elasticity. The values hold only for the printed form and its copies under the host's symmetry. Any form on an unlike site or along an unlike bond wasn't strained, though it can lie close in energy and have slopes of the other sign.", "notes": ["By the search it can also take the charge -4, -2, -1, +4, +6 and +8, at which it wasn't strained.", "All the methods share a supercell and k-point that needn't have the host's symmetry. Where an unpaired electron has nearly equal orbitals to choose from, that can pick one or turn the dipole."], "host_crystal": {"space_group": "Pca2_1", "a_b_c_Å": {"HSE06": [5.245, 5.034, 5.061], "DD-r²SCAN": [5.226, 5.017, 5.043], "r²SCAN": [5.246, 5.03, 5.059]}, "volume_per_atom_Å3": {"HSE06": 11.14, "DD-r²SCAN": 11.02, "r²SCAN": 11.12}, "bulk_modulus_GPa": {"HSE06": 222, "DD-r²SCAN": 235, "r²SCAN": 223}, "elastic_constants_in_HSE06_GPa": {"C11": 384, "C12": 146, "C13": 108, "C22": 425, "C23": 134, "C33": 416, "C44": 100, "C55": 93, "C66": 137}, "band_gap_eV": {"HSE06": 6.09, "DD-r²SCAN": 6.9, "r²SCAN": 4.94}, "gap_under_pressure_meV_per_GPa": {"HSE06": 8.8, "DD-r²SCAN": 11.3, "r²SCAN": 11.1}, "dipole_to_add_per_unit_charge_for_the_conduction_band_in_HSE06_eV": [-0.1, 2.9, 3.4, 0.0, 0.0, 0.0]}, "states": [{"charge": 2, "net_spin_μB": 0, "structure_in_HSE06": {"point_group_within_0.1_Å": "1", "in_words": "One C has 1 C at 1.25 Å, and lies 0.85 Å from a site of O, which in the perfect crystal has 4 neighbours at a mean 2.18 Å. One C has 1 C at 1.25 Å and 1 Hf at 2.33 Å, and lies 0.53 Å from a site of O, which in the perfect crystal has 4 neighbours at a mean 2.18 Å. The host's other largest moves are Hf by 0.60 Å, Hf by 0.41 Å and O by 0.37 Å.", "nearest_atoms_Å": ["C 0.10 0.07 0.61", "C -0.11 -0.07 -0.61", "Hf 1.96 -1.12 -0.12", "Hf -1.39 1.85 0.11", "O -2.88 2.99 1.40"]}, "Bader_charges_and_volumes_in_HSE06": "C -0.68 e and 11.7 Å³; C -0.73 e and 11.6 Å³; the perfect host's Hf +2.78 e and 9.7 Å³; the perfect host's O -1.39 e and 11.9 Å³", "elastic_dipole_eV": {"HSE06": [18.6, 15.5, 2.7, -7.0, 0.9, -7.1], "DD-r²SCAN": [19.1, 16.2, 2.9, -7.1, 1.0, -7.4], "r²SCAN": [18.1, 15.5, 2.2, -6.8, 0.9, -7.0]}, "relaxation_volume_Å3": {"HSE06": 8.9, "DD-r²SCAN": 8.5, "r²SCAN": 8.5}, "relaxation_volume_with_the_Fermi_level_at_the_conduction_band_Å3": {"HSE06": 11.7, "DD-r²SCAN": 12.2, "r²SCAN": 12.0}, "slopes_of_the_formation_energy": {"meV_per_%_of_biaxial_strain": {"(0 0 1)": {"HSE06": -326, "DD-r²SCAN": -336, "r²SCAN": -322}}, "meV_per_%_of_strain_under_uniaxial_stress": {"[1 0 0]": {"HSE06": -136, "DD-r²SCAN": -136, "r²SCAN": -131}}}}, {"charge": 1, "net_spin_μB": 1, "structure_in_HSE06": {"point_group_within_0.04_Å": "1", "in_words": "One C has 1 C at 1.30 Å and 2 Hf at 2.23 to 2.27 Å, and lies 0.48 Å from a site of O, which in the perfect crystal has 4 neighbours at a mean 2.18 Å. One C has 1 C at 1.30 Å and 2 Hf at 2.25 to 2.29 Å, and lies 0.79 Å from a site of O, which in the perfect crystal has 4 neighbours at a mean 2.18 Å. The host's other largest moves are Hf by 0.48 Å and Hf by 0.32 Å. The largest moments, in μB, are 0.24 on C, 0.20 on C, 0.16 on Hf and 0.14 on Hf.", "nearest_atoms_Å": ["C 0.10 0.06 0.64", "C -0.11 -0.06 -0.64", "Hf 1.81 -1.13 -0.14", "Hf -1.38 1.70 0.08"]}, "Bader_charges_and_volumes_in_HSE06": "C -0.95 e and 11.7 Å³; C -0.86 e and 12.0 Å³", "elastic_dipole_eV": {"HSE06": [17.8, 14.7, -1.2, -5.3, -0.1, -6.3], "DD-r²SCAN": [18.6, 15.5, -1.1, -5.4, -0.1, -6.6], "r²SCAN": [17.5, 14.7, -1.5, -5.2, -0.2, -6.4]}, "relaxation_volume_Å3": {"HSE06": 7.5, "DD-r²SCAN": 7.3, "r²SCAN": 7.2}, "relaxation_volume_with_the_Fermi_level_at_the_conduction_band_Å3": {"HSE06": 8.9, "DD-r²SCAN": 9.1, "r²SCAN": 9.0}, "slopes_of_the_formation_energy": {"meV_per_%_of_biaxial_strain": {"(0 0 1)": {"HSE06": -332, "DD-r²SCAN": -347, "r²SCAN": -331}}, "meV_per_%_of_strain_under_uniaxial_stress": {"[1 0 0]": {"HSE06": -136, "DD-r²SCAN": -140, "r²SCAN": -133}}}}, {"charge": 0, "net_spin_μB": 0, "structure_in_HSE06": {"point_group_within_0.1_Å": "1", "in_words": "One C has 1 C at 1.37 Å and 3 Hf at 2.16 to 2.33 Å, and lies 0.47 Å from a site of O, which in the perfect crystal has 4 neighbours at a mean 2.18 Å. One C has 1 C at 1.37 Å and 2 Hf at 2.17 to 2.19 Å, and lies 0.73 Å from a site of O, which in the perfect crystal has 4 neighbours at a mean 2.18 Å. The host's other largest moves are Hf by 0.35 Å.", "nearest_atoms_Å": ["C -0.10 -0.06 -0.67", "C 0.10 0.06 0.67", "Hf 1.74 -1.10 -0.12", "Hf -1.36 1.58 0.04", "Hf 1.17 1.35 2.29"]}, "Bader_charges_and_volumes_in_HSE06": "C -1.16 e and 11.9 Å³; C -1.04 e and 12.2 Å³", "elastic_dipole_eV": {"HSE06": [17.8, 15.1, -4.1, -3.8, -1.8, -6.8], "DD-r²SCAN": [18.9, 16.1, -4.1, -3.9, -1.7, -7.1], "r²SCAN": [17.6, 15.2, -4.2, -3.8, -1.8, -7.0]}, "relaxation_volume_Å3": {"HSE06": 6.9, "DD-r²SCAN": 6.8, "r²SCAN": 6.7}, "slopes_of_the_formation_energy": {"meV_per_%_of_biaxial_strain": {"(0 0 1)": {"HSE06": -353, "DD-r²SCAN": -374, "r²SCAN": -354}}, "meV_per_%_of_strain_under_uniaxial_stress": {"[1 0 0]": {"HSE06": -140, "DD-r²SCAN": -147, "r²SCAN": -138}}}}], "levels": [{"transition": "(+2/+1)", "above_the_valence_band_eV": {"HSE06": 3.4, "DD-r²SCAN": 3.79, "r²SCAN": 2.59}, "growth_of_its_distance_from_the_valence_band_meV_per_GPa": {"HSE06": -8, "DD-r²SCAN": -8, "r²SCAN": -8}, "growth_of_its_distance_from_the_conduction_band_meV_per_GPa": {"HSE06": 17, "DD-r²SCAN": 19, "r²SCAN": 19}}, {"transition": "(+1/0)", "above_the_valence_band_eV": {"HSE06": 3.47, "DD-r²SCAN": 3.93, "r²SCAN": 2.7}, "growth_of_its_distance_from_the_valence_band_meV_per_GPa": {"HSE06": -4, "DD-r²SCAN": -3, "r²SCAN": -3}, "growth_of_its_distance_from_the_conduction_band_meV_per_GPa": {"HSE06": 13, "DD-r²SCAN": 15, "r²SCAN": 15}}], "agreement_of_the_methods": "Each of the defect's volumes and slopes has 3 methods. Of the 15 that aren't close to zero, they agree on every sign, and their range is a median 5% of the largest size. They agree on the order of the charges' volumes.", "series_in_HSE06": {"hydrostatic_pressure": {"volume_change_%": [-1.5, 0.0, 1.5], "pressure_GPa": [3.48, 0.0, -3.15], "band_gap_eV": [6.121, 6.085, 6.062], "charge_+2": {"change_in_formation_energy_meV": [178, 0, -188], "the_same_at_the_conduction_band_meV": [249, 0, -235], "mean_distance_from_C_to_its_1_nearest_C_Å": [1.246, 1.247, 1.249]}, "charge_+1": {"change_in_formation_energy_meV": [153, 0, -159], "the_same_at_the_conduction_band_meV": [188, 0, -182], "mean_distance_from_C_to_its_1_nearest_C_Å": [1.304, 1.305, 1.305]}, "charge_0": {"change_in_formation_energy_meV": [142, 0, -143], "mean_distance_from_C_to_its_1_nearest_C_Å": [1.367, 1.368, 1.369]}, "(+2/+1)_above_the_valence_band_eV": [3.378, 3.402, 3.431], "(+1/0)_above_the_valence_band_eV": [3.455, 3.467, 3.483]}, "biaxial_strain_on_(0 0 1)": {"strain_%": [-2.0, -1.0, 0.0, 1.0, 2.0], "stress_GPa": [-10.51, -5.04, 0.0, 4.52, 8.34], "volume_change_per_unit_strain": 1.42, "band_gap_eV": [6.093, 6.098, 6.085, 6.081, 6.102], "rise_of_the_valence_top_beyond_its_mean_slope_meV": [17, -2, 0, -3, -18], "charge_+2": {"change_in_formation_energy_meV": [664, 315, 0, -333, -690], "the_same_at_the_conduction_band_meV": [679, 341, 0, -342, -657], "mean_distance_from_C_to_its_1_nearest_C_Å": [1.248, 1.248, 1.247, 1.247, 1.247]}, "charge_+1": {"change_in_formation_energy_meV": [670, 327, 0, -336, -682], "the_same_at_the_conduction_band_meV": [678, 340, 0, -340, -666], "mean_distance_from_C_to_its_1_nearest_C_Å": [1.307, 1.306, 1.305, 1.303, 1.301]}, "charge_0": {"change_in_formation_energy_meV": [700, 352, 0, -354, -707], "mean_distance_from_C_to_its_1_nearest_C_Å": [1.373, 1.371, 1.368, 1.364, 1.36]}, "(+2/+1)_above_the_valence_band_eV": [3.409, 3.414, 3.402, 3.399, 3.411], "(+1/0)_above_the_valence_band_eV": [3.497, 3.491, 3.467, 3.449, 3.441]}, "uniaxial_stress_along_[1 0 0]": {"strain_%": [-1.0, 0.0, 1.0], "stress_GPa": [-3.36, 0.0, 3.11], "volume_change_per_unit_strain": 0.54, "band_gap_eV": [6.071, 6.085, 6.102], "charge_+2": {"change_in_formation_energy_meV": [129, 0, -137], "the_same_at_the_conduction_band_meV": [100, 0, -104], "mean_distance_from_C_to_its_1_nearest_C_Å": [1.247, 1.247, 1.247]}, "charge_+1": {"change_in_formation_energy_meV": [132, 0, -138], "the_same_at_the_conduction_band_meV": [118, 0, -121], "mean_distance_from_C_to_its_1_nearest_C_Å": [1.305, 1.305, 1.304]}, "charge_0": {"change_in_formation_energy_meV": [136, 0, -143], "mean_distance_from_C_to_its_1_nearest_C_Å": [1.368, 1.368, 1.368]}, "(+2/+1)_above_the_valence_band_eV": [3.406, 3.402, 3.402], "(+1/0)_above_the_valence_band_eV": [3.471, 3.467, 3.462]}}, "run_times": ["HSE06 relaxation and search for lower states of the perfect supercell, in the DFT code (144 atoms): 43 s on one H200.", "HSE06 relaxation and search for lower states, in the DFT code, 3 runs (144 atoms): 1,503 to 1,868 s each on 16 vCPUs (AMD EPYC, Intel Xeon).", "HSE06 relaxations and searches for lower states under strain of the perfect supercell, in the DFT code, 3 runs (144 atoms): 71 to 142 s each on one H200.", "HSE06 relaxations and searches for lower states under strain, in the DFT code, 3 runs (144 atoms): 10,490 to 31,603 s each on 16 vCPUs (AMD EPYC, Intel Xeon).", "DD-r²SCAN relaxation and search for lower states of the perfect supercell, in the DFT code (144 atoms): 57 s on one H100.", "DD-r²SCAN relaxation and search for lower states, in the DFT code, 3 runs (144 atoms): 70 to 83 s each on one H100.", "r²SCAN relaxation and search for lower states of the perfect supercell, in the DFT code (144 atoms): 171 s on 16 vCPUs (AMD EPYC).", "r²SCAN relaxation and search for lower states, in the DFT code, 3 runs (144 atoms): 381 to 497 s each on 16 vCPUs (AMD EPYC, AMD EPYC 9755, Intel Xeon)."]}